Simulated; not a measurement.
{"series": "Ordered monolayers: R–NH₂ → RNH₂*; bare Ti(0001); 3.85 molecules per nm²", "what_changes": "the tail", "about": "These values are gathered from the members' own records, and the series may have further members that aren't given here. A pair of members is compared in the methods that have both. The methods disagree on it if two put it in opposite orders, each by more than any stated margin, and it's otherwise too close to tell if one is within that margin. Signs are counted likewise. A percentage is null where the mean size is within the margin. Agreement between methods doesn't show that they're right.", "quantities": [{"quantity": "the energy of the equation, per molecule, in eV", "methods_and_checks": ["Plane-wave PAW DFT in VASP 6.6.1, at 0 K with no vibrations. rev-vdW-DF2 relaxed the structures, and r²SCAN+rVV10, optB88-vdW and BEEF-vdW are single points on those. These calculations missed our marks against measured monolayers, as their changes of work function are off by 69 to 87%, mostly too negative, and their energies are unchecked. A second, harder search of 55 random layers found a packing over 0.1 eV lower for 3 of them, by up to 0.3 eV (16%). It moved their changes of work function, which depend strongly on the packing, by about 0.14 eV (12%) on average, and by up to 1.6 eV."], "members": [{"member": "R = butyl", "note": "A run with spin in rev-vdW-DF2, on the relaxations' k-points, kept 4.1 μB a cell, which the values leave out.", "rev-vdW-DF2": -1.39, "r²SCAN+rVV10": -1.53, "optB88-vdW": -1.53, "BEEF-vdW": -1.09}, {"member": "R = phenyl", "note": "This layer is overcrowded: in rev-vdW-DF2 that of 3.37 per nm², at -3.16 eV a molecule, is lower even per area. Not every molecule has a bond to the face, going by distances. A ring has leant over, and binds the metal through its own carbons, so its values are unlike an upright layer's, which in BEEF-vdW is often the lower. A run with spin in rev-vdW-DF2, on the relaxations' k-points, kept 3.9 μB a cell, which the values leave out.", "rev-vdW-DF2": -2.38, "r²SCAN+rVV10": -2.78, "optB88-vdW": -2.35, "BEEF-vdW": -1.7}, {"member": "R = octyl", "note": "A run with spin in rev-vdW-DF2, on the relaxations' k-points, kept 4.1 μB a cell, which the values leave out.", "rev-vdW-DF2": -1.73, "r²SCAN+rVV10": -1.88, "optB88-vdW": -2.01, "BEEF-vdW": -1.36}, {"member": "R = dodecyl", "note": "A run with spin in rev-vdW-DF2, on the relaxations' k-points, kept 4.1 μB a cell, which the values leave out.", "rev-vdW-DF2": -2.07, "r²SCAN+rVV10": -2.23, "optB88-vdW": -2.5, "BEEF-vdW": -1.62}, {"member": "R = octadecyl", "note": "A run with spin in rev-vdW-DF2, on the relaxations' k-points, kept 4.1 μB a cell, which the values leave out.", "rev-vdW-DF2": -2.6, "r²SCAN+rVV10": -2.78, "optB88-vdW": -3.24, "BEEF-vdW": -1.99}], "agreement": {"margin": 0.1, "all methods": {"on_each_member's_sign": {"agree": 5, "disagree": 0}, "on_each_pair's_order": {"agree": 8, "disagree": 1, "too_close_to_tell": 1}}, "r²SCAN+rVV10 against rev-vdW-DF2": {"on_each_member's_sign": {"agree": 5, "disagree": 0}, "on_each_pair's_order": {"agree": 9, "disagree": 0, "too_close_to_tell": 1}, "mean_difference": -0.206, "mean_absolute_difference_as_percent_of_the_mean_size": 10.1, "mean_absolute_difference_in_changes_between_members_as_percent_of_their_mean_size": 17.9}, "optB88-vdW against rev-vdW-DF2": {"on_each_member's_sign": {"agree": 5, "disagree": 0}, "on_each_pair's_order": {"agree": 9, "disagree": 1}, "mean_difference": -0.292, "mean_absolute_difference_as_percent_of_the_mean_size": 14.9, "mean_absolute_difference_in_changes_between_members_as_percent_of_their_mean_size": 53.1}, "BEEF-vdW against rev-vdW-DF2": {"on_each_member's_sign": {"agree": 5, "disagree": 0}, "on_each_pair's_order": {"agree": 9, "disagree": 0, "too_close_to_tell": 1}, "mean_difference": 0.482, "mean_absolute_difference_as_percent_of_the_mean_size": 23.7, "mean_absolute_difference_in_changes_between_members_as_percent_of_their_mean_size": 32.6}}}, {"quantity": "the change of work function, in eV", "methods_and_checks": ["Plane-wave PAW DFT in VASP 6.6.1, at 0 K with no vibrations. rev-vdW-DF2 relaxed the structures, and r²SCAN+rVV10, optB88-vdW and BEEF-vdW are single points on those. These calculations missed our marks against measured monolayers, as their changes of work function are off by 69 to 87%, mostly too negative, and their energies are unchecked. A second, harder search of 55 random layers found a packing over 0.1 eV lower for 3 of them, by up to 0.3 eV (16%). It moved their changes of work function, which depend strongly on the packing, by about 0.14 eV (12%) on average, and by up to 1.6 eV."], "members": [{"member": "R = butyl", "note": "A run with spin in rev-vdW-DF2, on the relaxations' k-points, kept 4.1 μB a cell, which the values leave out.", "rev-vdW-DF2": -2.42, "r²SCAN+rVV10": -2.61, "optB88-vdW": -2.42, "BEEF-vdW": -2.37}, {"member": "R = phenyl", "note": "This layer is overcrowded: in rev-vdW-DF2 that of 3.37 per nm², at -3.16 eV a molecule, is lower even per area. Not every molecule has a bond to the face, going by distances. A ring has leant over, and binds the metal through its own carbons, so its values are unlike an upright layer's, which in BEEF-vdW is often the lower. A run with spin in rev-vdW-DF2, on the relaxations' k-points, kept 3.9 μB a cell, which the values leave out.", "rev-vdW-DF2": -1.96, "r²SCAN+rVV10": -2.25, "optB88-vdW": -1.94, "BEEF-vdW": -1.83}, {"member": "R = octyl", "note": "A run with spin in rev-vdW-DF2, on the relaxations' k-points, kept 4.1 μB a cell, which the values leave out.", "rev-vdW-DF2": -2.42, "r²SCAN+rVV10": -2.63, "optB88-vdW": -2.43, "BEEF-vdW": -2.38}, {"member": "R = dodecyl", "note": "A run with spin in rev-vdW-DF2, on the relaxations' k-points, kept 4.1 μB a cell, which the values leave out.", "rev-vdW-DF2": -2.42, "r²SCAN+rVV10": -2.62, "optB88-vdW": -2.42, "BEEF-vdW": -2.39}, {"member": "R = octadecyl", "note": "A run with spin in rev-vdW-DF2, on the relaxations' k-points, kept 4.1 μB a cell, which the values leave out.", "rev-vdW-DF2": -2.42, "r²SCAN+rVV10": -2.61, "optB88-vdW": -2.42, "BEEF-vdW": -2.38}], "agreement": {"margin": 0.3, "all methods": {"on_each_member's_sign": {"agree": 5, "disagree": 0}, "on_each_pair's_order": {"agree": 4, "disagree": 0, "too_close_to_tell": 6}}, "r²SCAN+rVV10 against rev-vdW-DF2": {"on_each_member's_sign": {"agree": 5, "disagree": 0}, "on_each_pair's_order": {"agree": 4, "disagree": 0, "too_close_to_tell": 6}, "mean_difference": -0.216, "mean_absolute_difference_as_percent_of_the_mean_size": 9.3, "mean_absolute_difference_in_changes_between_members_as_percent_of_their_mean_size": null}, "optB88-vdW against rev-vdW-DF2": {"on_each_member's_sign": {"agree": 5, "disagree": 0}, "on_each_pair's_order": {"agree": 4, "disagree": 0, "too_close_to_tell": 6}, "mean_difference": 0.002, "mean_absolute_difference_as_percent_of_the_mean_size": 0.3, "mean_absolute_difference_in_changes_between_members_as_percent_of_their_mean_size": null}, "BEEF-vdW against rev-vdW-DF2": {"on_each_member's_sign": {"agree": 5, "disagree": 0}, "on_each_pair's_order": {"agree": 4, "disagree": 0, "too_close_to_tell": 6}, "mean_difference": 0.058, "mean_absolute_difference_as_percent_of_the_mean_size": 2.5, "mean_absolute_difference_in_changes_between_members_as_percent_of_their_mean_size": null}}}]}